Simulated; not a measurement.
{"property": "local vibrational modes of a defect", "host": "zinc-blende GaAs", "formula": "GaAs", "defect": "N on a site of As paired with Se on a site of As", "symbol": "N_As–Se_As", "charge": "+1", "space_group_of_the_host": "F-43m", "series": ["Local modes of N on a site of As paired with another defect, in zinc-blende GaAs", "Local modes of N_As–Se_As in zinc-blende GaAs, by charge", "Local modes of N_As–Se_As(+1) across hosts"], "method": "Every value is calculated by DFT, and not measured, in the plane-wave PAW program VASP 6.6.1, and is in the meta-GGA r²SCAN unless it's under another method's name. The cell has 64 sites, on the lattice of r²SCAN in our DFT code, with a shifted 2×2×2 k-mesh, a cutoff of 500 eV and the PAW files As_GW, Ga_d_GW, N_GW_new and Se_GW. Its charge has a uniform background, and its forces no correction for that. Each run began with a rough one in PBEsol, from neutral atoms, whose mismatch in charge can set off a BRMIX warning there. The form and spin that it starts from were the lowest at this charge in HSE06, in a search of many sites, shapes and spins in our DFT code, on an earlier build, in which this charge is stable for some Fermi levels. That leaves out states whose carrier spreads into the host's bands. Such a search misses a lower form in about 4% of cases. r²SCAN relaxed that start, and moved the light atom (N#1) by ±0.02 Å along three axes. The other force constants began as the perfect supercell's in r²SCAN, with guessed springs for new bonds. Those that a local mode needs were then calculated, by further moves along it, until at least 95% of it lay along calculated moves. That analysis is by our own code. To compare methods, r²SCAN, the screened hybrid HSE06 and the GGAs PBEsol and RPBE were each set to relax the defect in a cell of 64 sites with one k-point, and to move it there along the highest of those modes, up to three (only the highest of a degenerate set), allowing for a small change in their shape. All keep that one lattice. Each method's own would change its values. There is no dispersion term, spin–orbit coupling, temperature or zero-point expansion of the lattice.", "lab_check": "For modes of heavier atoms, r²SCAN passed a check against 45 measured lines in semiconductors, with none in an oxide. It found no mode for one. Its harmonic values of the rest were 2.0% off on average and 9% at worst, and its changes between defects in one host were 8% off, with the right sign in 269 of the 270 that were over 3%. HSE06 was about 2% off, and PBEsol and RPBE 3 to 4% too low. Over both H and heavier atoms, 45 isotope shifts were 4.6% off. Most of the measured lines were read in abstracts, reviews and tables, and no mode in a gap of the host's bands was among them.", "known_error": "No larger cell was tried in this host. In silicon, a cell of this size with this k-mesh mostly gave wavenumbers up to 3% lower than one of 216 sites, and another structure for H beside Pt or Ag. Harder PAW files at 950 eV changed 115 defects' modes by 0.5% on average and 7% at most. Moving every atom changed three defects' by at most 0.2%. A mode near a band's edge can count as local in one cell and not in another, and one can be missed if it's weakly localised, above all in a gap, or if it lies mostly on a displaced neighbour. Under 1,000 cm⁻¹ HSE06's values, which come from its forces, are now and then rough. ", "definitions": "A local mode here lies outside the perfect crystal's phonon bands (over 1% above their top, or in a gap and 2.5% clear of them), and has at least 30% of its kinetic energy on the light atoms and their neighbours. The defect's other atoms may have modes of their own, which are given apart, and only where they were calculated and lie over 2% above the bands. The point group is that of the atoms within about 3 Å of the defect, to 0.05 Å. Modes that it makes degenerate are given as one, at their mean, since the cell's shape and its k-points can split them, and can lower the point group too. Wavenumbers are harmonic unless they're called anharmonic, and are for each element's commonest isotope. Whether a mode shows in infrared absorption or Raman scattering isn't calculated. A light atom's force constants and own wavenumbers are with every other atom held, along its three principal axes, and aren't lines of a spectrum. Its quartiles are those of the wavenumbers among which its kinetic energy along that axis is shared once all atoms move. Inside the host's bands these are rough, since they rest mostly on the perfect crystal's force constants, and are no sharp lines. A small v is a vacancy.", "structure_in_r²SCAN": {"shape": "One N lies on a 4-fold site of As, with 4 Ga at 2.04 to 2.10 Å. One Se lies on a 4-fold site of As, with 4 Ga at 2.54 to 2.66 Å. Those two atoms are 3.93 Å apart.", "point_group": "Cs", "atoms_Å": {"N#1": "0.000 0.000 0.000", "Ga#2": "1.129 -1.130 1.269", "Ga#3": "-1.208 -1.204 -1.205", "Ga#4": "1.204 1.209 -1.205", "Ga#5": "-1.218 1.218 1.206", "Se#6": "2.782 -2.782 0.001"}, "largest_force_left_eV/Å": 0.007}, "electrons_in_r²SCAN": {"net_spin_μB": 0, "least_gap_within_one_spin_at_the_k_point_eV": 1.35, "energies_of_other_net_spins_above_it_unrelaxed_with_64_sites_and_one_k_point_eV": {"2 μB": 1.37}}, "top_of_the_host's_phonon_bands_in_r²SCAN": "285 cm⁻¹, from the force constants of a perfect cell of 216 sites. Those lack the long-range field of the longest longitudinal optical waves, which may lie higher, or in a gap. Without that field a gap among the optical bands can also close, and a mode in it then isn't listed.", "local_modes": [{"r²SCAN_wavenumber_cm⁻¹": 478, "degeneracy": 1, "lies": "68% above the host's phonon bands", "shares_of_its_kinetic_energy": {"N#1": 0.94, "Ga#2": 0.04}, "moves_for_a_longest_of_1": {"N#1": "-0.45 0.46 -0.77", "Ga#2": "0.04 -0.04 0.07"}, "changes_of_bonds_with_those_moves": {"N#1–Ga#2": 1.07, "N#1–Ga#4": -0.47, "N#1–Ga#3": -0.47}, "direction_of_N#1's_move": "15° from a ⟨111⟩ direction", "isotopes_in_r²SCAN": [{"change": "¹⁵N in place of ¹⁴N at N#1", "wavenumber_cm⁻¹": 463, "shift_cm⁻¹": -15.1}], "by_method_with_64_sites_and_one_k_point_cm⁻¹": {"r²SCAN": 470, "HSE06": 479, "PBEsol": 454, "RPBE": 463}, "methods'_range_as_%_of_their_mean": 5.2}, {"r²SCAN_wavenumber_cm⁻¹": 446, "degeneracy": 1, "lies": "56% above the host's phonon bands", "shares_of_its_kinetic_energy": {"N#1": 0.94}, "moves_for_a_longest_of_1": {"N#1": "0.71 0.71 0.00", "Ga#3": "-0.04 -0.04 -0.01", "Ga#4": "-0.04 -0.04 0.01"}, "changes_of_bonds_with_those_moves": {"N#1–Ga#4": -0.87, "N#1–Ga#3": 0.87}, "direction_of_N#1's_move": "0° from a ⟨110⟩ direction", "isotopes_in_r²SCAN": [{"change": "¹⁵N in place of ¹⁴N at N#1", "wavenumber_cm⁻¹": 432, "shift_cm⁻¹": -14.2}], "by_method_with_64_sites_and_one_k_point_cm⁻¹": {"r²SCAN": 451, "HSE06": 460, "PBEsol": 446, "RPBE": 452}, "methods'_range_as_%_of_their_mean": 3.0}, {"r²SCAN_wavenumber_cm⁻¹": 431, "degeneracy": 1, "lies": "51% above the host's phonon bands", "shares_of_its_kinetic_energy": {"N#1": 0.94}, "moves_for_a_longest_of_1": {"N#1": "0.54 -0.54 -0.64", "Ga#5": "-0.03 0.03 0.04"}, "changes_of_bonds_with_those_moves": {"N#1–Ga#2": -0.22, "N#1–Ga#4": -0.4, "N#1–Ga#3": -0.39, "N#1–Ga#5": 1.06}, "direction_of_N#1's_move": "5° from a ⟨111⟩ direction", "isotopes_in_r²SCAN": [{"change": "¹⁵N in place of ¹⁴N at N#1", "wavenumber_cm⁻¹": 417, "shift_cm⁻¹": -13.7}], "by_method_with_64_sites_and_one_k_point_cm⁻¹": {"r²SCAN": 438, "HSE06": 448, "PBEsol": 427, "RPBE": 433}, "methods'_range_as_%_of_their_mean": 4.9}], "light_atoms_in_r²SCAN": [{"atom": "N#1", "neighbours_Å": {"Ga#2": 2.04, "Ga#4": 2.088, "Ga#3": 2.088, "Ga#5": 2.103}, "principal_axes": [{"axis": "-0.45 0.45 -0.77", "force_constant_eV/Å²": 11.1, "own_wavenumber_cm⁻¹": 464, "quartiles_cm⁻¹": [480, 480, 480]}, {"axis": "0.71 0.71 0.01", "force_constant_eV/Å²": 9.74, "own_wavenumber_cm⁻¹": 435, "quartiles_cm⁻¹": [450, 450, 450]}, {"axis": "-0.55 0.54 0.64", "force_constant_eV/Å²": 9.11, "own_wavenumber_cm⁻¹": 421, "quartiles_cm⁻¹": [430, 430, 430]}]}], "bonds_by_method_with_64_sites_and_one_k_point_Å": {"mean from N#1 to Ga#2, Ga#4, Ga#3 and Ga#5": {"r²SCAN": 2.079, "HSE06": 2.073, "PBEsol": 2.07, "RPBE": 2.079}}, "host_crystal": {"primitive_cell_Å": ["2.8340 -2.8341 0.0000", "-2.8340 0.0000 -2.8340", "2.8340 2.8341 0.0000"], "supercell_matrices": {"64 sites": [[2, 4, 2], [2, 0, 2], [2, 0, -2]]}}, "run_times": ["r²SCAN relaxation, force constants and local modes, in VASP, in the small cell, on a 2×2×2 k-mesh (64 atoms): 3,869 s on 32 vCPUs (AMD EPYC).", "r²SCAN relaxation and displacements, in VASP, in the small cell (64 atoms): 1,155 s on 16 vCPUs (AMD EPYC).", "HSE06 relaxation and displacements, in VASP, in the small cell (64 atoms): 2,035 s on 32 vCPUs (AMD EPYC).", "PBEsol relaxation and displacements, in VASP, in the small cell (64 atoms): 604 s on 16 vCPUs (AMD EPYC).", "RPBE relaxation and displacements, in VASP, in the small cell (64 atoms): 409 s on 16 vCPUs (AMD EPYC).", "r²SCAN single point at another spin, in VASP, in the small cell (64 atoms): 163 s on 32 vCPUs (AMD EPYC)."]}